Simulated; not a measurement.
{"property": "local vibrational modes of a defect", "host": "β-Ga₂O₃", "formula": "Ga2O3", "defect": "Ge on a site of Ga paired with an interstitial O", "symbol": "Ge_Ga–O_i", "charge": "+1", "space_group_of_the_host": "C2/m", "series": ["Local modes of an interstitial O paired with another defect, in β-Ga₂O₃", "Local modes of Ge_Ga–O_i in β-Ga₂O₃, by charge", "Local modes of Ge_Ga–O_i(+1) across hosts"], "method": "Every value is calculated by DFT, and not measured, in the plane-wave PAW program VASP 6.6.1, and is in the meta-GGA r²SCAN unless it's under another method's name. The cell has 80 sites, on the lattice of r²SCAN in our DFT code, with one mean-value k-point, a cutoff of 500 eV and the PAW files Ga_d_GW, Ge_d and O_GW_new. Its charge has a uniform background, and its forces no correction for that. Each run began with a rough one in PBEsol, from neutral atoms, whose mismatch in charge can set off a BRMIX warning there. The form and spin that it starts from were the lowest at this charge in HSE06, in a search of many sites, shapes and spins in our DFT code, on an earlier build, in which this charge is stable for some Fermi levels. That leaves out states whose carrier spreads into the host's bands. Such a search misses a lower form in about 4% of cases. r²SCAN relaxed that start, and moved the light atom (O#1) by ±0.02 Å along three axes. The other force constants began as the perfect supercell's in r²SCAN, with guessed springs for new bonds. Those that a local mode needs were then calculated, by further moves along it, until at least 95% of it lay along calculated moves. That analysis is by our own code. To compare methods, the screened hybrid HSE06 and the GGAs PBEsol and RPBE were each set to relax the defect in that cell, and to move it there along the highest of those modes, up to three (only the highest of a degenerate set), allowing for a small change in their shape. All keep that one lattice. Each method's own would change its values. There is no dispersion term, spin–orbit coupling, temperature or zero-point expansion of the lattice.", "lab_check": "For modes of heavier atoms, r²SCAN passed a check against 45 measured lines in semiconductors, with none in an oxide. It found no mode for one. Its harmonic values of the rest were 2.0% off on average and 9% at worst, and its changes between defects in one host were 8% off, with the right sign in 269 of the 270 that were over 3%. HSE06 was about 2% off, and PBEsol and RPBE 3 to 4% too low. Over both H and heavier atoms, 45 isotope shifts were 4.6% off. Most of the measured lines were read in abstracts, reviews and tables, and no mode in a gap of the host's bands was among them.", "known_error": "In 95 defects in oxides, nitrides and other crystals with wide gaps, a cell of about twice this size changed local modes by 0.5% on average and 2.6% at most, but for one that relaxed otherwise. A 2×2×2 k-mesh changed those of about 120 defects by 0.2% on average and 3% at most. Harder PAW files at 950 eV changed 115 defects' modes by 0.5% on average and 7% at most. Moving every atom changed three defects' by at most 0.2%. A mode near a band's edge can count as local in one cell and not in another, and one can be missed if it's weakly localised, above all in a gap, or if it lies mostly on a displaced neighbour. Under 1,000 cm⁻¹ HSE06's values, which come from its forces, are now and then rough. ", "definitions": "A local mode here lies outside the perfect crystal's phonon bands (over 1% above their top, or in a gap and 2.5% clear of them), and has at least 30% of its kinetic energy on the light atoms and their neighbours. The defect's other atoms may have modes of their own, which are given apart, and only where they were calculated and lie over 2% above the bands. The point group is that of the atoms within about 3 Å of the defect, to 0.05 Å. Modes that it makes degenerate are given as one, at their mean, since the cell's shape and its k-points can split them, and can lower the point group too. Wavenumbers are harmonic unless they're called anharmonic, and are for each element's commonest isotope. Whether a mode shows in infrared absorption or Raman scattering isn't calculated. A light atom's force constants and own wavenumbers are with every other atom held, along its three principal axes, and aren't lines of a spectrum. Its quartiles are those of the wavenumbers among which its kinetic energy along that axis is shared once all atoms move. Inside the host's bands these are rough, since they rest mostly on the perfect crystal's force constants, and are no sharp lines. A small v is a vacancy.", "structure_in_r²SCAN": {"shape": "One Ge lies on a 6-fold site of Ga, with 6 O at 1.85 to 1.98 Å. One O lies 0.85 Å from a 3-fold site of O, with 1 O at 1.43 Å and 1 Ge at 1.85 Å. Those two atoms are 1.85 Å apart.", "point_group": "C1", "atoms_Å": {"O#1": "0.000 0.000 0.000", "O#2": "0.762 -1.167 0.306", "Ge#3": "0.852 1.014 -1.285"}, "largest_force_left_eV/Å": 0.007}, "electrons_in_r²SCAN": {"net_spin_μB": 0, "least_gap_within_one_spin_at_the_k_point_eV": 3.72, "energies_of_other_net_spins_above_it_unrelaxed_eV": {"2 μB": 3.86}}, "top_of_the_host's_phonon_bands_in_r²SCAN": "809 cm⁻¹, from the force constants of a perfect cell of 170 sites. Those lack the long-range field of the longest longitudinal optical waves, which may lie higher, or in a gap. Without that field a gap among the optical bands can also close, and a mode in it then isn't listed.", "local_modes": [{"r²SCAN_wavenumber_cm⁻¹": 1042, "degeneracy": 1, "lies": "29% above the host's phonon bands", "motion": "It mainly stretches O#2–O#1.", "shares_of_its_kinetic_energy": {"O#1": 0.54, "O#2": 0.45}, "moves_for_a_longest_of_1": {"O#1": "-0.43 0.83 -0.34", "O#2": "0.48 -0.76 0.17"}, "changes_of_bonds_with_those_moves": {"O#1–O#2": 1.9, "O#1–Ge#3": -0.52}, "isotopes_in_r²SCAN": [{"change": "¹⁸O in place of ¹⁶O at O#1", "wavenumber_cm⁻¹": 1011, "shift_cm⁻¹": -31.6}, {"change": "¹⁸O in place of ¹⁶O at O#2", "wavenumber_cm⁻¹": 1016, "shift_cm⁻¹": -26.2}], "by_method_cm⁻¹": {"r²SCAN": 1042, "HSE06": 1132, "PBEsol": 1021, "RPBE": 1007}, "methods'_range_as_%_of_their_mean": 11.9}], "light_atoms_in_r²SCAN": [{"atom": "O#1", "neighbours_Å": {"O#2": 1.427, "Ge#3": 1.846}, "angle_between_them_°": 111, "principal_axes": [{"axis": "-0.38 0.84 -0.38", "force_constant_eV/Å²": 38.6, "own_wavenumber_cm⁻¹": 810, "quartiles_cm⁻¹": [370, 1040, 1040]}, {"axis": "0.80 0.09 -0.59", "force_constant_eV/Å²": 16.5, "own_wavenumber_cm⁻¹": 529, "quartiles_cm⁻¹": [520, 560, 590]}, {"axis": "0.46 0.53 0.71", "force_constant_eV/Å²": 2.98, "own_wavenumber_cm⁻¹": 225, "quartiles_cm⁻¹": [180, 190, 220]}]}], "bonds_by_method_Å": {"O#1–O#2": {"r²SCAN": 1.427, "HSE06": 1.4, "PBEsol": 1.423, "RPBE": 1.435}}, "host_crystal": {"primitive_cell_Å": ["0.0000 3.0398 0.0000", "-1.3888 0.0000 5.6410", "6.1283 -1.5199 0.0022"], "supercell_matrices": {"80 sites": [[-1, 1, -1], [2, 0, -1], [-3, -1, -1]]}}, "run_times": ["r²SCAN relaxation, force constants and local modes, in VASP, in the small cell (81 atoms): 1,350 s on 16 vCPUs (AMD EPYC).", "HSE06 relaxation and displacements, in VASP, in the small cell (81 atoms): 2,868 s on 32 vCPUs (Intel Xeon).", "PBEsol relaxation and displacements, in VASP, in the small cell (81 atoms): 317 s on 16 vCPUs (AMD EPYC).", "RPBE relaxation and displacements, in VASP, in the small cell (81 atoms): 579 s on 16 vCPUs (AMD EPYC).", "r²SCAN single point at another spin, in VASP, in the small cell (81 atoms): 461 s on 16 vCPUs (AMD EPYC)."]}